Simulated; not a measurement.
{"material": "P-3m1 Hf₂N₂S(0001) on P4₂/nmc ZrO₂(101)", "family": "junctions of semiconductors and insulators", "design": {"substrate": "ZrO2 P4_2/nmc", "film": "Hf2N2S", "fit": 1}, "method": "One abrupt interface between two stoichiometric slabs in vacuum, at 0 K, with the film strained to the substrate. Indices are on the axes of each space group's standard setting. Each crystal was relaxed beforehand in r²SCAN+rVV10 in VASP. The learned potential PET-MAD ranked its faces and endings, and with D3 chose the arrangement, and but for magnetic metals and some other magnets set the film's thinning and inner displacements and each slab's far face, which DFT holds as they are. r²SCAN+rVV10 in our DFT code (PAW, 480 eV, dipole correction) relaxed up to 6 Å on each side of the interface, and the same atoms of each slab alone, for up to three pairs of endings. The values are those of the pair with the highest work of separation less the cost of its two cuts, which is the potential's less what the bare slabs gain in DFT. Band edges are those of the unstrained bulk crystals in HSE06, plus any spin–orbit shift from r²SCAN in VASP, lined up by the atoms' potentials in each slab's middle, and followed to the interface along any field there.", "check_against_measurements": {"summary": "The valence offsets were compared with published measurements on 103 pairs, whatever face was measured, and the conduction offsets on 40, many of them derived from measured gaps. They were 0.91 and 0.93 eV off (root mean square). Half of the valence offsets were within 0.38 eV, but 19 missed by over 1 eV, and the worst by 3.9 eV. Sorted afterwards, those with a face that is said to be made neutral by a partly filled plane, or with a warning of a field, did no better than predicting no change, and those with a gap of over 6 eV were about 1.2 eV off. The work and the dipole are unchecked. About a fifth of the library was added after this comparison: most of its magnets, ordered alloys and semimetals, every crystal of over 24 atoms, and those with Pr, Nd or a noble gas.", "properties": {"valence offset": {"bar": "missed, with a mean error in a change of 0.92 eV, against a bar of 0.35 and 1.76 for predicting no change", "least_change_taken_as_resolved": "0.95 eV"}, "conduction offset": {"bar": "missed, with a mean error in a change of 0.70 eV, against a bar of 0.35 and 1.42 for predicting no change", "least_change_taken_as_resolved": "0.95 eV"}}}, "warnings": ["Nothing tests how far the two crystals would react in time, or whether this interface could be grown. Other faces, endings or oxygen contents can give very different values."], "substrate": {"formula": "ZrO2", "space_group": "P4_2/nmc", "lattice_lengths_A": [3.596, 3.596, 5.201], "face": "(101)", "cells_in_the_ending": 1, "outer_planes_before_relaxing": "O₂, Zr₂ at 0.9 Å, O₂ at 1.6 Å, O₂ at 3.1 Å", "on_the_relaxed_bare_face": "each element's outermost atom lies at a depth of 0.0 Å for O and 0.8 Å for Zr", "hse06_gap_eV": 5.69, "r2scan_rvv10_gap_without_spin_orbit_coupling_eV": 4.58, "spin_orbit_coupling_included": true, "bare_ionisation_energy_eV": 8.27, "bare_electron_affinity_eV": 2.57}, "film": {"formula": "Hf2N2S", "space_group": "P-3m1", "lattice_lengths_A": [3.571, 3.571, 6.394], "face": "(0001)", "cells_in_the_ending": 1, "outer_planes_before_relaxing": "N, Hf at 0.4 Å, S at 2.3 Å", "on_the_relaxed_bare_face": "each element's outermost atom lies at a depth of 0.0 Å for N, 0.5 Å for Hf and 2.4 Å for S", "note": "The lattice lengths are the unstrained crystal's, and the bare levels the strained film's.", "hse06_gap_eV": 1.75, "r2scan_rvv10_gap_without_spin_orbit_coupling_eV": 1.18, "spin_orbit_coupling_included": true, "bare_ionisation_energy_eV": 6.04, "bare_electron_affinity_eV": 4.29}, "fit": "2 cells of Hf₂N₂S(0001) on 1 of ZrO₂(101), with [11-20] along [010], in 22.7 Å² and 82 atoms; the film is strained by +2.2% and +0.7% in the plane and −0.9% along its normal", "values": {"valence_offset_eV": 2.18, "conduction_offset_eV": -1.76, "work_of_separation_J_per_m2": 3.11, "shortest_distance_across_A": 2.03, "interface_dipole_eV": -0.04, "alignment": "straddling (type I), with the lower conduction edge in Hf₂N₂S and the higher valence edge in Hf₂N₂S"}, "standard_errors": {}, "definitions": {"valence_offset_eV": "The film's valence edge less the substrate's.", "conduction_offset_eV": "The film's conduction edge less the substrate's.", "work_of_separation_J_per_m2": "The energy to part the interface into two relaxed slabs, with the film still strained.", "shortest_distance_across_A": "The shortest distance between an atom of the substrate and one of the film.", "interface_dipole_eV": "How far joining raises the film's levels against the substrate's, from where a common vacuum level puts them."}, "search": ["the learned potential PET-MAD, with D3's dispersion, relaxed 32 placings, and has a work of separation of 3.08 J/m² for this one", "ZrO₂ ends, before relaxing and in one cell of its face, in O₂, Zr₂ at 0.9 Å, O₂ at 1.6 Å, O₂ at 3.1 Å", "Hf₂N₂S ends, before relaxing and in one cell of its face, in N, Hf at 0.4 Å, S at 2.3 Å"], "other_endings": [], "bonding": "shortest distance across 2.03 Å (Hf–O, the film's atom first); contacts within 1.17 times their covalent radii and 0.7 Å of both atoms' shortest: Hf–O 8.8 per nm² at 2.03–2.14 Å, N–Zr 8.8 per nm² at 2.25–2.34 Å", "structure": {"cell_A": [[3.596, 0.0, 0.0], [0.0, 6.323, 0.0], [0.0, 0.0, 57.6]], "symbols": "O O Zr Zr O O O O Zr Zr O O O O Zr Zr O O O O Zr Zr O O O O Zr Zr O O O O Zr Zr O O O O Zr Zr O O N Hf S Hf N N Hf S Hf N N Hf S Hf N N Hf S Hf N N Hf S Hf N N Hf S Hf N N Hf S Hf N N Hf S Hf N", "substrate_atoms": 42, "positions_from_the_learned_potential_A": [[1.78, 5.76, 6.52], [0.0, 2.26, 6.73], [0.02, 4.58, 7.46], [1.79, 1.31, 7.35], [1.8, 3.7, 8.03], [3.59, 0.11, 8.29], [1.79, 1.54, 9.43], [0.0, 4.3, 9.7], [0.0, 0.29, 10.34], [1.8, 3.41, 10.29], [1.8, 5.74, 10.92], [3.59, 2.17, 11.2], [1.8, 3.61, 12.38], [0.0, 0.02, 12.67], [0.0, 2.33, 13.27], [1.8, 5.49, 13.27], [1.8, 1.47, 13.86], [0.0, 4.21, 14.15], [1.8, 5.66, 15.34], [0.0, 2.07, 15.63], [0.0, 4.37, 16.22], [1.8, 1.21, 16.22], [1.8, 3.52, 16.82], [0.0, 6.25, 17.11], [1.8, 1.38, 18.3], [0.0, 4.11, 18.59], [0.0, 0.09, 19.18], [1.8, 3.26, 19.18], [1.8, 5.56, 19.77], [0.0, 1.97, 20.07], [1.8, 3.41, 21.25], [3.59, 6.17, 21.54], [3.59, 2.15, 22.13], [1.8, 5.3, 22.12], [1.8, 1.28, 22.74], [3.59, 4.04, 22.98], [1.8, 5.43, 24.21], [3.59, 1.97, 24.47], [3.59, 4.23, 25.06], [1.8, 1.06, 25.07], [1.79, 3.28, 25.68], [3.59, 6.2, 25.79], [1.79, 3.2, 51.08], [3.59, 4.26, 50.58], [1.8, 5.3, 48.69], [1.79, 3.18, 46.82], [3.59, 4.24, 46.39], [1.79, 3.17, 44.67], [3.59, 4.23, 44.24], [1.79, 5.28, 42.36], [1.79, 3.18, 40.48], [3.59, 4.24, 40.05], [1.79, 3.17, 38.33], [3.59, 4.23, 37.91], [1.79, 5.28, 36.02], [1.79, 3.18, 34.14], [3.59, 4.24, 33.71], [1.79, 3.17, 32.01], [3.59, 4.23, 31.57], [1.79, 5.29, 29.7], [1.79, 3.17, 27.82], [3.59, 4.19, 27.41], [3.59, 0.04, 51.08], [1.79, 1.09, 50.58], [3.59, 2.13, 48.69], [3.59, 0.02, 46.82], [1.79, 1.08, 46.39], [3.59, 0.01, 44.67], [1.79, 1.07, 44.24], [3.59, 2.12, 42.36], [3.59, 0.02, 40.48], [1.79, 1.08, 40.05], [3.59, 0.01, 38.33], [1.79, 1.07, 37.91], [3.59, 2.12, 36.02], [3.59, 0.02, 34.14], [1.79, 1.08, 33.71], [3.59, 0.0, 32.01], [1.79, 1.07, 31.57], [3.59, 2.1, 29.71], [3.59, 6.31, 27.82], [1.79, 1.09, 27.31]], "relaxed_positions_A": [[1.78, 5.76, 6.52], [0.0, 2.26, 6.73], [0.02, 4.58, 7.46], [1.79, 1.31, 7.35], [1.8, 3.7, 8.03], [3.59, 0.11, 8.29], [1.79, 1.54, 9.43], [0.0, 4.3, 9.7], [0.0, 0.29, 10.34], [1.8, 3.41, 10.29], [1.8, 5.74, 10.92], [3.59, 2.17, 11.2], [1.8, 3.61, 12.38], [0.0, 0.02, 12.67], [0.0, 2.33, 13.27], [1.8, 5.49, 13.27], [1.8, 1.47, 13.86], [0.0, 4.21, 14.15], [1.8, 5.66, 15.34], [0.0, 2.07, 15.63], [0.0, 4.37, 16.22], [1.8, 1.21, 16.22], [1.8, 3.52, 16.82], [0.0, 6.25, 17.11], [1.8, 1.38, 18.3], [0.0, 4.11, 18.59], [0.0, 0.09, 19.18], [1.8, 3.26, 19.18], [1.8, 5.56, 19.77], [0.0, 1.97, 20.07], [1.8, 3.42, 21.25], [3.6, 6.17, 21.54], [3.59, 2.15, 22.14], [1.8, 5.3, 22.12], [1.8, 1.27, 22.74], [3.6, 4.05, 22.98], [1.8, 5.43, 24.22], [3.59, 1.97, 24.46], [3.59, 4.23, 25.08], [1.8, 1.06, 25.08], [1.8, 3.28, 25.7], [3.59, 6.21, 25.81], [1.8, 3.21, 51.11], [3.59, 4.26, 50.6], [1.8, 5.3, 48.72], [1.79, 3.18, 46.84], [3.59, 4.25, 46.41], [1.8, 3.18, 44.7], [3.59, 4.24, 44.27], [1.79, 5.29, 42.38], [1.8, 3.18, 40.5], [3.59, 4.25, 40.07], [1.8, 3.18, 38.36], [3.59, 4.24, 37.93], [1.79, 5.29, 36.04], [1.8, 3.18, 34.16], [3.59, 4.25, 33.73], [1.79, 3.18, 32.02], [3.59, 4.24, 31.6], [1.8, 5.29, 29.71], [1.8, 3.17, 27.83], [3.59, 4.19, 27.41], [3.59, 0.04, 51.11], [1.8, 1.1, 50.6], [3.6, 2.14, 48.72], [3.59, 0.02, 46.84], [1.79, 1.08, 46.41], [3.59, 0.02, 44.7], [1.79, 1.08, 44.27], [3.59, 2.13, 42.38], [3.59, 0.02, 40.5], [1.79, 1.08, 40.07], [3.59, 0.02, 38.36], [1.79, 1.08, 37.93], [3.59, 2.13, 36.04], [3.59, 0.02, 34.16], [1.79, 1.08, 33.73], [3.59, 0.01, 32.02], [1.79, 1.07, 31.59], [3.59, 2.11, 29.72], [3.59, 6.31, 27.84], [1.8, 1.09, 27.32]], "largest_force_eV_per_A": 0.036}, "run_times": ["structure search with the learned potential PET-MAD and D3 (82 atoms): 164 s on 16 vCPUs (AMD EPYC).", "r²SCAN+rVV10 potentials and edges of a bulk crystal in our DFT code, 2 runs (5 to 6 atoms): 4 to 5 s each on 16 vCPUs (AMD EPYC).", "HSE06 band edges of a bulk crystal in our DFT code, 2 runs (5 to 6 atoms): 6 to 7 s each on 16 vCPUs (AMD EPYC).", "r²SCAN+rVV10 relaxation of a slab in our DFT code, 3 runs (40 to 82 atoms): 59 to 315 s each on 16 vCPUs (AMD EPYC).", "r²SCAN+rVV10 single point of a slab in our DFT code, 3 runs (40 to 82 atoms): 17 to 84 s each on 16 vCPUs (AMD EPYC)."]}